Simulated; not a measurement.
{"material": "Cmcm Ta₃N₅(001) on R-3m GeSb₂Te₄(0001)", "family": "junctions of semiconductors and insulators", "design": {"substrate": "GeSb2Te4", "film": "Ta3N5", "fit": 1}, "method": "One abrupt interface between two stoichiometric slabs in vacuum, at 0 K, with the film strained to the substrate. Indices are on the axes of each space group's standard setting. Each crystal was relaxed beforehand in r²SCAN+rVV10 in VASP. The learned potential PET-MAD ranked its faces and endings, and with D3 chose the arrangement, and but for magnetic metals and some other magnets set the film's thinning and inner displacements and each slab's far face, which DFT holds as they are. r²SCAN+rVV10 in our DFT code (PAW, 480 eV, dipole correction) relaxed up to 6 Å on each side of the interface, and the same atoms of each slab alone, for up to three pairs of endings. The values are those of the pair with the highest work of separation less the cost of its two cuts, which is the potential's less what the bare slabs gain in DFT. Band edges are those of the unstrained bulk crystals in HSE06, plus any spin–orbit shift, lined up by the atoms' potentials in each slab's middle, and followed to the interface along any field there. The spin–orbit shifts of GeSb₂Te₄ are HSE06's own, on that build. They're how far the whole zone's edges move, against the mean potential, when the coupling is turned on. The spin–orbit shifts of Ta₃N₅ are from r²SCAN in VASP.", "check_against_measurements": {"summary": "The valence offsets were compared with published measurements on 103 pairs, whatever face was measured, and the conduction offsets on 40, many of them derived from measured gaps. They were 0.91 and 0.93 eV off (root mean square). Half of the valence offsets were within 0.38 eV, but 19 missed by over 1 eV, and the worst by 3.9 eV. Sorted afterwards, those with a face that is said to be made neutral by a partly filled plane, or with a warning of a field, did no better than predicting no change, and those with a gap of over 6 eV were about 1.2 eV off. The work and the dipole are unchecked. About a fifth of the library was added after this comparison: most of its magnets, ordered alloys and semimetals, every crystal of over 24 atoms, and those with Pr, Nd or a noble gas.", "properties": {"valence offset": {"bar": "missed, with a mean error in a change of 0.92 eV, against a bar of 0.35 and 1.76 for predicting no change", "least_change_taken_as_resolved": "0.95 eV"}, "conduction offset": {"bar": "missed, with a mean error in a change of 0.70 eV, against a bar of 0.35 and 1.42 for predicting no change", "least_change_taken_as_resolved": "0.95 eV"}}}, "known_limit": "Our DFT code often warns that a k-mesh, which is shifted off Γ, lacks the crystal's symmetry. For 107 bulk crystals with that warning, the HSE06 gaps were within 0.1 eV of VASP's. Its effect on the slabs is untested.", "warnings": ["GeSb₂Te₄ is a small ordered cell, which stands for a crystal whose mixed atoms are usually disordered. Its gap and band edges may differ from a random one's by a few tenths of an eV.", "Nothing tests how far the two crystals would react in time, or whether this interface could be grown. Other faces, endings or oxygen contents can give very different values."], "caution": "Some of these results are doubtful; see the notes after them.", "substrate": {"formula": "GeSb2Te4", "space_group": "R-3m", "lattice_lengths_A": [4.26, 4.26, 41.25], "face": "(0001)", "cells_in_the_ending": 1, "outer_planes_before_relaxing": "Te, Sb at 1.7 Å", "on_the_relaxed_bare_face": "each element's outermost atom lies at a depth of 0.0 Å for Te, 1.7 Å for Sb and 5.4 Å for Ge", "hse06_gap_eV": 0.12, "r2scan_rvv10_gap_without_spin_orbit_coupling_eV": 0.31, "spin_orbit_coupling_included": true, "bare_ionisation_energy_eV": 4.57, "bare_electron_affinity_eV": 4.44}, "film": {"formula": "Ta3N5", "space_group": "Cmcm", "lattice_lengths_A": [3.874, 10.24, 10.272], "face": "(001)", "cells_in_the_ending": 1, "outer_planes_before_relaxing": "TaN, N at 0.6 Å, TaN at 2.0 Å", "on_the_relaxed_bare_face": "each element's outermost atom lies at a depth of 0.0 Å for N and 0.3 Å for Ta", "note": "The lattice lengths are the unstrained crystal's, and the bare levels the strained film's.", "hse06_gap_eV": 2.23, "r2scan_rvv10_gap_without_spin_orbit_coupling_eV": 1.58, "spin_orbit_coupling_included": true, "bare_ionisation_energy_eV": 5.45, "bare_electron_affinity_eV": 3.22}, "fit": "4 cells of Ta₃N₅(001) on 5 of GeSb₂Te₄(0001), with [3-10] along [10-10], in 78.6 Å² and 230 atoms; the film is strained by +4.0% and −4.7% in the plane and +0.3% along its normal", "values": {"valence_offset_eV": -0.45, "conduction_offset_eV": 1.65, "work_of_separation_J_per_m2": 0.59, "shortest_distance_across_A": 2.97, "interface_dipole_eV": 0.43, "alignment": "straddling (type I), with the lower conduction edge in GeSb₂Te₄ and the higher valence edge in GeSb₂Te₄"}, "standard_errors": {}, "definitions": {"valence_offset_eV": "The film's valence edge less the substrate's.", "conduction_offset_eV": "The film's conduction edge less the substrate's.", "work_of_separation_J_per_m2": "The energy to part the interface into two relaxed slabs, with the film still strained.", "shortest_distance_across_A": "The shortest distance between an atom of the substrate and one of the film.", "interface_dipole_eV": "How far joining raises the film's levels against the substrate's, from where a common vacuum level puts them."}, "search": ["the learned potential PET-MAD, with D3's dispersion, relaxed 32 placings, and has a work of separation of 0.70 J/m² for this one", "GeSb₂Te₄ ends, before relaxing and in one cell of its face, in Te, Sb at 1.7 Å", "Ta₃N₅ ends, before relaxing and in one cell of its face, in TaN, N at 0.6 Å, TaN at 2.0 Å"], "other_endings": [], "bonding": "shortest distance across 2.97 Å (Ta–Te, the film's atom first); contacts within 1.17 times their covalent radii and 0.7 Å of both atoms' shortest: Ta–Te 5.1 per nm² at 2.97–3.16 Å", "structure": {"cell_A": [[0.0, 7.378, 0.0], [-10.65, -3.689, 0.0], [0.0, 0.0, 64.8]], "symbols": "Te Sb Te Ge Te Sb Te Te Sb Te Ge Te Sb Te Te Sb Te Ge Te Sb Te Te Sb Te Ge Te Sb Te Te Sb Te Ge Te Sb Te Te Sb Te Ge Te Sb Te Te Sb Te Ge Te Sb Te Te Sb Te Ge Te Sb Te Te Sb Te Ge Te Sb Te Te Sb Te Ge Te Sb Te Ta N N Ta N N N Ta Ta N N Ta N N N Ta Ta N N Ta N N N Ta Ta N N Ta N N N Ta Ta N N Ta N N N Ta Ta N N Ta N N N Ta Ta N N Ta N N N Ta Ta N N Ta N N N Ta Ta N N Ta N N N Ta Ta N N Ta N N N Ta Ta N N Ta N N N Ta Ta N N Ta N N N Ta Ta N N Ta N N N Ta Ta N N Ta N N N Ta Ta N N Ta N N N Ta Ta N N Ta N N N Ta Ta N N Ta N N N Ta Ta N N Ta N N N Ta Ta N N Ta N N N Ta Ta N N Ta N N N Ta", "substrate_atoms": 70, "positions_from_the_learned_potential_A": [[-8.52, 2.46, 6.6], [-6.38, 1.23, 8.3], [-8.52, 0.0, 10.31], [-8.52, 2.46, 11.96], [-6.39, 1.23, 13.65], [-6.39, 3.69, 15.66], [-8.52, 2.46, 17.36], [-6.39, 1.23, 20.31], [-8.52, 0.0, 22.01], [-8.52, 2.46, 24.02], [-6.39, 1.23, 25.71], [-6.39, 3.74, 27.46], [-8.43, 2.43, 29.35], [-6.37, 1.33, 31.16], [-4.26, 2.46, 6.6], [-2.12, 1.23, 8.3], [-4.26, 0.0, 10.31], [-4.26, 2.46, 11.96], [-2.13, 1.23, 13.65], [-2.13, 3.69, 15.66], [-4.26, 2.46, 17.36], [-2.13, 1.23, 20.31], [-4.26, 0.0, 22.01], [-4.26, 2.46, 24.02], [-2.13, 1.23, 25.71], [-2.14, 3.69, 27.34], [-4.23, 2.44, 29.49], [-2.16, 1.15, 31.15], [-6.39, -1.23, 6.6], [-4.25, 4.92, 8.3], [-6.39, 3.69, 10.31], [-6.39, -1.23, 11.96], [-4.26, 4.92, 13.65], [-4.26, -0.0, 15.66], [-6.39, -1.23, 17.36], [-4.26, 4.92, 20.31], [-6.39, 3.69, 22.01], [-6.39, -1.23, 24.02], [-4.26, 4.92, 25.71], [-4.27, 0.03, 27.37], [-6.26, -1.29, 29.41], [-4.24, 4.9, 31.2], [-10.65, -1.23, 6.6], [-8.51, -2.46, 8.3], [-10.65, -3.69, 10.31], [-10.65, -1.23, 11.96], [-8.52, -2.46, 13.65], [-8.52, -0.0, 15.66], [-10.65, -1.23, 17.36], [-8.52, -2.46, 20.31], [-10.65, -3.69, 22.01], [-10.65, -1.23, 24.02], [-8.52, -2.46, 25.71], [-8.54, -0.01, 27.45], [-0.0, 2.43, 29.29], [-8.54, -2.4, 30.98], [-2.13, 6.15, 6.6], [-10.64, 1.23, 8.3], [-2.13, 3.69, 10.31], [-2.13, 6.15, 11.96], [-0.0, 4.92, 13.65], [-0.0, 7.38, 15.66], [-2.13, 6.15, 17.36], [-0.0, 4.92, 20.31], [-2.13, 3.69, 22.01], [-2.13, 6.15, 24.02], [-0.0, 4.92, 25.71], [-0.01, 7.35, 27.39], [-2.19, 6.12, 29.4], [-0.05, 4.89, 30.98], [-3.13, 0.05, 57.92], [-4.05, 1.83, 58.2], [-1.81, 3.49, 57.47], [-3.12, 2.64, 56.36], [-2.37, 0.74, 56.25], [-2.05, 3.54, 54.85], [-4.07, 1.82, 54.44], [-3.21, 0.02, 54.24], [-2.76, 2.99, 53.04], [-1.88, 1.19, 52.89], [-3.93, -0.53, 52.43], [-2.73, 0.44, 51.08], [-3.54, 2.29, 51.08], [-3.93, -0.53, 49.73], [-1.88, 1.19, 49.26], [-2.76, 2.99, 49.11], [-3.22, 0.01, 47.89], [-4.09, 1.81, 47.75], [-2.05, 3.53, 47.27], [-3.25, 2.54, 45.92], [-2.44, 0.7, 45.93], [-2.05, 3.52, 44.58], [-4.09, 1.81, 44.11], [-3.22, 0.01, 43.97], [-2.76, 2.99, 42.74], [-1.88, 1.19, 42.59], [-3.93, -0.53, 42.13], [-2.73, 0.44, 40.78], [-3.54, 2.29, 40.77], [-3.93, -0.53, 39.43], [-1.88, 1.19, 38.96], [-2.76, 2.99, 38.81], [-3.22, 0.02, 37.6], [-4.08, 1.82, 37.42], [-2.04, 3.53, 36.99], [-3.18, 2.63, 35.48], [-2.41, 0.73, 35.6], [-1.87, 3.48, 34.31], [-4.1, 1.81, 33.77], [-3.18, 0.04, 33.89], [-0.47, 4.66, 57.92], [-1.39, 6.44, 58.2], [-9.79, -2.97, 57.47], [-0.46, -0.13, 56.36], [-10.36, 1.66, 56.25], [-10.04, -2.91, 54.85], [-1.41, 6.43, 54.44], [-0.55, 4.63, 54.24], [-0.09, 0.22, 53.04], [-9.87, 2.11, 52.89], [-1.27, 4.08, 52.43], [-0.07, 5.05, 51.08], [-0.88, 6.9, 51.08], [-1.27, 4.08, 49.73], [-9.87, 2.11, 49.26], [-0.1, 0.22, 49.11], [-0.56, 4.62, 47.89], [-1.43, 6.42, 47.75], [-10.04, -2.93, 47.27], [-0.58, 7.16, 45.92], [-10.42, 1.62, 45.93], [-10.04, -2.94, 44.58], [-1.43, 6.42, 44.11], [-0.56, 4.62, 43.97], [-0.09, 0.22, 42.74], [-9.87, 2.11, 42.59], [-1.27, 4.08, 42.13], [-0.07, 5.05, 40.78], [-0.88, 6.9, 40.77], [-1.27, 4.08, 39.43], [-9.87, 2.11, 38.96], [-0.1, 0.22, 38.81], [-0.55, 4.62, 37.6], [-1.42, 6.43, 37.42], [-10.03, -2.93, 37.0], [-0.51, -0.17, 35.5], [-10.39, 1.63, 35.61], [-9.86, -2.98, 34.37], [-1.43, 6.4, 33.78], [-0.52, 4.62, 33.89], [-5.8, 2.81, 57.92], [-6.71, 4.6, 58.2], [-4.47, -1.12, 57.47], [-5.79, -1.97, 56.36], [-5.04, 3.51, 56.25], [-4.71, -1.07, 54.85], [-6.73, 4.59, 54.44], [-5.87, 2.79, 54.24], [-5.42, -1.63, 53.04], [-4.54, 3.95, 52.89], [-6.59, 2.24, 52.43], [-5.39, 3.21, 51.08], [-6.21, 5.05, 51.08], [-6.59, 2.23, 49.73], [-4.55, 3.95, 49.26], [-5.42, -1.62, 49.11], [-5.88, 2.77, 47.89], [-6.75, 4.58, 47.75], [-4.72, -1.08, 47.27], [-5.91, 5.31, 45.92], [-5.1, 3.47, 45.93], [-4.71, -1.09, 44.58], [-6.76, 4.58, 44.11], [-5.89, 2.78, 43.97], [-5.42, -1.63, 42.74], [-4.54, 3.95, 42.59], [-6.59, 2.24, 42.13], [-5.39, 3.21, 40.78], [-6.21, 5.05, 40.77], [-6.59, 2.23, 39.43], [-4.55, 3.95, 38.96], [-5.42, -1.62, 38.81], [-5.88, 2.78, 37.6], [-6.74, 4.58, 37.43], [-4.7, -1.08, 36.99], [-5.82, -1.99, 35.48], [-5.06, 3.5, 35.61], [-4.54, -1.09, 34.34], [-6.73, 4.56, 33.74], [-5.87, 2.78, 33.9], [-8.46, -1.8, 57.92], [-9.37, -0.02, 58.2], [-7.13, 1.65, 57.47], [-8.45, 0.8, 56.36], [-7.7, -1.1, 56.25], [-7.37, 1.7, 54.85], [-9.4, -0.02, 54.44], [-8.54, -1.82, 54.24], [-8.08, 1.14, 53.04], [-7.21, -0.66, 52.89], [-9.26, -2.37, 52.43], [-8.05, -1.4, 51.08], [-8.87, 0.44, 51.08], [-9.25, -2.38, 49.73], [-7.21, -0.66, 49.26], [-8.09, 1.14, 49.11], [-8.55, -1.84, 47.89], [-9.42, -0.04, 47.75], [-7.38, 1.68, 47.27], [-8.57, 0.7, 45.92], [-7.76, -1.14, 45.93], [-7.37, 1.67, 44.58], [-9.42, -0.04, 44.11], [-8.55, -1.84, 43.97], [-8.08, 1.14, 42.74], [-7.21, -0.66, 42.59], [-9.26, -2.37, 42.13], [-8.05, -1.4, 40.78], [-8.87, 0.44, 40.77], [-9.25, -2.38, 39.43], [-7.21, -0.66, 38.96], [-8.09, 1.14, 38.81], [-8.53, -1.84, 37.6], [-9.4, -0.03, 37.43], [-7.37, 1.68, 37.01], [-8.51, 0.74, 35.52], [-7.71, -1.14, 35.61], [-7.2, 1.66, 34.43], [-9.39, -0.06, 33.77], [-8.52, -1.85, 33.89]], "relaxed_positions_A": [[-8.52, 2.46, 6.6], [-6.38, 1.23, 8.3], [-8.52, 0.0, 10.31], [-8.52, 2.46, 11.96], [-6.39, 1.23, 13.65], [-6.39, 3.69, 15.66], [-8.52, 2.46, 17.36], [-6.39, 1.23, 20.31], [-8.52, 0.0, 22.01], [-8.52, 2.46, 24.02], [-6.39, 1.23, 25.71], [-6.4, 3.73, 27.44], [-8.43, 2.43, 29.34], [-6.39, 1.32, 31.18], [-4.26, 2.46, 6.6], [-2.12, 1.23, 8.3], [-4.26, 0.0, 10.31], [-4.26, 2.46, 11.96], [-2.13, 1.23, 13.65], [-2.13, 3.69, 15.66], [-4.26, 2.46, 17.36], [-2.13, 1.23, 20.31], [-4.26, 0.0, 22.01], [-4.26, 2.46, 24.02], [-2.13, 1.23, 25.71], [-2.16, 3.71, 27.34], [-4.23, 2.46, 29.53], [-2.13, 1.21, 31.16], [-6.39, -1.23, 6.6], [-4.25, 4.92, 8.3], [-6.39, 3.69, 10.31], [-6.39, -1.23, 11.96], [-4.26, 4.92, 13.65], [-4.26, 0.0, 15.66], [-6.39, -1.23, 17.36], [-4.26, 4.92, 20.31], [-6.39, 3.69, 22.01], [-6.39, -1.23, 24.02], [-4.26, 4.92, 25.71], [-4.29, 0.04, 27.37], [-6.28, -1.28, 29.44], [-4.25, 4.93, 31.26], [-10.65, -1.23, 6.6], [-8.51, -2.46, 8.3], [-10.65, -3.69, 10.31], [-10.65, -1.23, 11.96], [-8.52, -2.46, 13.65], [-8.52, 0.0, 15.66], [-10.65, -1.23, 17.36], [-8.52, -2.46, 20.31], [-10.65, -3.69, 22.01], [-10.65, -1.23, 24.02], [-8.52, -2.46, 25.71], [-8.52, 0.01, 27.42], [-0.01, 2.45, 29.29], [-8.57, -2.4, 30.98], [-2.13, 6.15, 6.6], [-10.64, 1.23, 8.3], [-2.13, 3.69, 10.31], [-2.13, 6.15, 11.96], [0.0, 4.92, 13.65], [0.0, 7.38, 15.66], [-2.13, 6.15, 17.36], [0.0, 4.92, 20.31], [-2.13, 3.69, 22.01], [-2.13, 6.15, 24.02], [0.0, 4.92, 25.71], [-0.02, 7.37, 27.37], [-2.19, 6.15, 29.44], [-0.05, 4.91, 30.98], [-3.12, 0.02, 57.92], [-4.04, 1.81, 58.2], [-1.79, 3.47, 57.47], [-3.11, 2.62, 56.36], [-2.36, 0.72, 56.25], [-2.04, 3.52, 54.85], [-4.06, 1.8, 54.44], [-3.2, -0.0, 54.24], [-2.75, 2.96, 53.04], [-1.87, 1.16, 52.89], [-3.92, -0.55, 52.43], [-2.72, 0.42, 51.08], [-3.53, 2.27, 51.08], [-3.92, -0.55, 49.73], [-1.87, 1.16, 49.26], [-2.75, 2.97, 49.11], [-3.21, -0.02, 47.89], [-4.08, 1.79, 47.74], [-2.04, 3.51, 47.27], [-3.24, 2.52, 45.92], [-2.42, 0.68, 45.92], [-2.04, 3.5, 44.58], [-4.08, 1.79, 44.11], [-3.21, -0.01, 43.96], [-2.75, 2.96, 42.73], [-1.87, 1.16, 42.59], [-3.92, -0.55, 42.12], [-2.72, 0.42, 40.78], [-3.53, 2.27, 40.77], [-3.92, -0.55, 39.42], [-1.87, 1.16, 38.96], [-2.75, 2.97, 38.81], [-3.2, 0.0, 37.62], [-4.07, 1.79, 37.41], [-2.03, 3.52, 36.98], [-3.13, 2.63, 35.52], [-2.38, 0.72, 35.6], [-1.86, 3.46, 34.29], [-4.06, 1.8, 33.73], [-3.14, 0.04, 33.91], [-0.46, 4.63, 57.92], [-1.38, 6.42, 58.2], [-9.78, -2.99, 57.47], [-0.45, -0.15, 56.36], [-10.35, 1.64, 56.25], [-10.02, -2.93, 54.85], [-1.4, 6.41, 54.44], [-0.54, 4.61, 54.24], [-0.08, 0.2, 53.04], [-9.86, 2.09, 52.89], [-1.26, 4.06, 52.43], [-0.05, 5.03, 51.08], [-0.87, 6.88, 51.08], [-1.26, 4.06, 49.73], [-9.86, 2.09, 49.26], [-0.09, 0.2, 49.11], [-0.55, 4.6, 47.89], [-1.42, 6.4, 47.74], [-10.03, -2.95, 47.27], [-0.57, 7.13, 45.92], [-10.41, 1.6, 45.92], [-10.02, -2.96, 44.58], [-1.42, 6.4, 44.11], [-0.55, 4.6, 43.96], [-0.08, 0.2, 42.73], [-9.86, 2.09, 42.59], [-1.26, 4.06, 42.12], [-0.05, 5.03, 40.78], [-0.87, 6.88, 40.77], [-1.26, 4.06, 39.42], [-9.86, 2.09, 38.96], [-0.09, 0.2, 38.81], [-0.53, 4.61, 37.62], [-1.41, 6.4, 37.4], [-10.02, -2.94, 36.99], [-0.47, -0.17, 35.53], [-10.37, 1.62, 35.61], [-9.83, -3.01, 34.34], [-1.4, 6.4, 33.74], [-0.49, 4.62, 33.9], [-5.79, 2.79, 57.92], [-6.7, 4.57, 58.2], [-4.46, -1.14, 57.47], [-5.78, -1.99, 56.36], [-5.02, 3.49, 56.25], [-4.7, -1.09, 54.85], [-6.72, 4.57, 54.44], [-5.86, 2.77, 54.24], [-5.41, -1.65, 53.04], [-4.53, 3.93, 52.89], [-6.58, 2.21, 52.43], [-5.38, 3.19, 51.08], [-6.2, 5.03, 51.08], [-6.58, 2.21, 49.73], [-4.53, 3.93, 49.26], [-5.41, -1.65, 49.11], [-5.87, 2.75, 47.89], [-6.74, 4.55, 47.74], [-4.7, -1.11, 47.27], [-5.9, 5.29, 45.92], [-5.09, 3.44, 45.92], [-4.7, -1.11, 44.58], [-6.75, 4.55, 44.11], [-5.87, 2.75, 43.96], [-5.41, -1.65, 42.73], [-4.53, 3.93, 42.59], [-6.58, 2.21, 42.12], [-5.38, 3.19, 40.78], [-6.2, 5.03, 40.77], [-6.58, 2.21, 39.42], [-4.53, 3.93, 38.96], [-5.41, -1.65, 38.81], [-5.86, 2.76, 37.62], [-6.72, 4.56, 37.41], [-4.69, -1.1, 36.99], [-5.78, -1.99, 35.51], [-5.03, 3.49, 35.6], [-4.51, -1.12, 34.31], [-6.69, 4.56, 33.7], [-5.83, 2.78, 33.91], [-8.45, -1.82, 57.92], [-9.36, -0.04, 58.2], [-7.12, 1.62, 57.47], [-8.44, 0.78, 56.36], [-7.69, -1.13, 56.25], [-7.36, 1.68, 54.85], [-9.39, -0.05, 54.44], [-8.52, -1.84, 54.24], [-8.07, 1.12, 53.04], [-7.2, -0.68, 52.89], [-9.25, -2.4, 52.43], [-8.04, -1.42, 51.08], [-8.86, 0.42, 51.08], [-9.24, -2.4, 49.73], [-7.2, -0.68, 49.26], [-8.07, 1.12, 49.11], [-8.54, -1.86, 47.89], [-9.4, -0.06, 47.74], [-7.37, 1.66, 47.27], [-8.56, 0.68, 45.92], [-7.75, -1.17, 45.92], [-7.36, 1.65, 44.58], [-9.41, -0.06, 44.11], [-8.54, -1.86, 43.96], [-8.07, 1.12, 42.73], [-7.2, -0.68, 42.59], [-9.25, -2.4, 42.12], [-8.04, -1.42, 40.78], [-8.86, 0.42, 40.77], [-9.24, -2.4, 39.42], [-7.2, -0.68, 38.96], [-8.07, 1.12, 38.81], [-8.52, -1.85, 37.61], [-9.39, -0.06, 37.41], [-7.36, 1.67, 37.0], [-8.46, 0.74, 35.53], [-7.69, -1.15, 35.61], [-7.19, 1.64, 34.38], [-9.37, -0.07, 33.74], [-8.49, -1.85, 33.9]], "largest_force_eV_per_A": 0.051}, "notes_on_the_results": {"warnings": ["Spin–orbit coupling may close or invert GeSb₂Te₄'s gap, so its edges may be out by a few tenths of an eV.", "The comparison with measurements had no search of the whole zone, and took every spin–orbit shift from r²SCAN, so it doesn't test how the edges of GeSb₂Te₄ are found here."]}, "run_times": ["structure search with the learned potential PET-MAD and D3 (230 atoms): 383 s on 16 vCPUs (AMD EPYC).", "r²SCAN+rVV10 potentials and edges of a bulk crystal in our DFT code, 2 runs (7 to 16 atoms): 6 to 18 s each on 16 vCPUs (AMD EPYC, Intel Xeon).", "HSE06 band edges of a bulk crystal in our DFT code, 2 runs (7 to 16 atoms): 13 to 31 s each on 16 vCPUs (AMD EPYC).", "r²SCAN+rVV10 relaxation of a slab in our DFT code, 3 runs (70 to 230 atoms): 39 to 1,648 s each on 16 vCPUs (AMD EPYC).", "r²SCAN+rVV10 single point of a slab in our DFT code, 3 runs (70 to 230 atoms): 30 to 664 s each on 16 vCPUs (AMD EPYC, Intel Xeon).", "HSE06 band edges of GeSb₂Te₄, at listed points and over the zone, in our DFT code (7 atoms): 35 s on 16 vCPUs (Intel Xeon).", "HSE06 band edges of GeSb₂Te₄ over the zone, without and with spin–orbit coupling, each started from r²SCAN, in our DFT code (7 atoms): 131 s on 16 vCPUs (Intel Xeon).", "HSE06 band edges of Ta₃N₅, at listed points and over the zone, in our DFT code (16 atoms): 20 s on 16 vCPUs (AMD EPYC)."]}